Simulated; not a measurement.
{"formula": "BaSnTe2", "space_group": "P2_1/c", "property": "effective masses", "method": {"name": "r²SCAN+rVV10 without spin–orbit coupling or phonons, as the bare bands' conductivity masses, averaged over each edge's carriers at 300 K", "program": "The DFT code and BoltzTraP2 26.3.1", "known_error": "In our tests against HSE06 with spin–orbit coupling, r²SCAN's mean masses were 8% off for the electrons of 12 semiconductors and 13% off for the holes of nine, which were mostly too light."}, "notes": ["A carrier's mass is the harmonic mean over directions.", "The distance to the next band is the least at one k-point, among the states within 0.1 eV of the edge.", "Spin–orbit coupling on its heavy atoms can change the masses markedly.", "Coordinates of k are in the reciprocal axes of the conventional cell.", "The remaining notes are on the crystal's structure and ground state.", "The gap in r²SCAN+rVV10 is typically 20 to 30% too narrow, by our tests."], "caution": "The crystal's structure or ground state is in some doubt; see the notes after the results.", "values": {"electron_mass_mₑ": 0.38, "electron_masses_by_direction_mₑ": {"normal to the ab plane": 0.19, "along a": 0.45, "along b": 2.7}, "electron_density_of_states_mass_mₑ": 0.93, "effective_density_of_conduction_states_at_300_K_per_cm3": 2.3e+19, "conduction_bottom_at": "near k = (0.49, 0, −0.45)", "distance_to_the_next_conduction_band_eV": 0.0, "hole_mass_mₑ": 0.93, "hole_masses_by_direction_mₑ": {"at 3° from c": 0.42, "across that direction": 2.4}, "hole_density_of_states_mass_mₑ": 2.5, "effective_density_of_valence_states_at_300_K_per_cm3": 9.7e+19, "valence_top_at": "near k = (0.21, 0.09, 0.39)", "distance_to_the_next_valence_band_eV": 0.0}, "structure": {"cell": {"a": 6.802, "b": 12.942, "c": 6.847, "beta": 98.03}, "sites": [["Ba", "4e", 0.1082, 0.1045, 0.2879], ["Sn", "4e", 0.4226, 0.635, 0.6654], ["Te", "4e", 0.1495, 0.1306, 0.7961], ["Te", "4e", 0.3848, 0.6432, 0.0988]], "relaxed_in": "r²SCAN+rVV10", "starting_structure": "a guess, made by putting other elements into a known structure and scaling its cell"}, "ground_state": {"method": "r²SCAN+rVV10", "program": "dft", "energy_above_hull_meV_per_atom": 24, "magnetic_order": "none"}, "notes_on_the_results": {"notes": ["The remaining notes are on the crystal's structure and ground state.", "The crystal's relaxation moved far from the starting structure."]}, "run_times": {"this_property": ["r²SCAN+rVV10 single point with band energies, 6 runs (16 atoms, 16 k-points): from 11 s (bands at 33 k-points) to 1.7 min (bands at 320 k-points) on 16 vCPUs (Intel Xeon), summing to 5.3 min.", "r²SCAN+rVV10 single point with band energies (16 atoms, 16 k-points, bands at 2 k-points): 32 s on 4 vCPUs (Intel Xeon).", "BoltzTraP2, band interpolation and Boltzmann transport (16 atoms, 10 bands, 732 irreducible k-points): 13 s on 4 vCPUs (AMD EPYC).", "Together these used 88 vCPU-minutes."]}}